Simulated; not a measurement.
{"material": "P4₂/mnm MgF₂(100) on Fm-3m PrN(100)", "family": "junctions of semiconductors and insulators", "design": {"substrate": "PrN", "film": "MgF2", "fit": 1}, "method": "One abrupt interface between two stoichiometric slabs in vacuum, at 0 K, with the film strained to the substrate. Indices are on the axes of each space group's standard setting. Each crystal was relaxed beforehand in r²SCAN+rVV10 in VASP. The learned potential PET-MAD ranked its faces and endings, and with D3 chose the arrangement, and but for magnetic metals and some other magnets set the film's thinning and inner displacements and each slab's far face, which DFT holds as they are. r²SCAN+rVV10 in our DFT code (PAW, 480 eV, dipole correction) relaxed up to 6 Å on each side of the interface, and the same atoms of each slab alone, for up to three pairs of endings. The values are those of the pair with the highest work of separation less the cost of its two cuts, which is the potential's less what the bare slabs gain in DFT. Band edges are those of the unstrained bulk crystals in HSE06, plus any spin–orbit shift from r²SCAN in VASP, lined up by the atoms' potentials in each slab's middle, and followed to the interface along any field there.", "check_against_measurements": {"summary": "The valence offsets were compared with published measurements on 103 pairs, whatever face was measured, and the conduction offsets on 40, many of them derived from measured gaps. They were 0.91 and 0.93 eV off (root mean square). Half of the valence offsets were within 0.38 eV, but 19 missed by over 1 eV, and the worst by 3.9 eV. Sorted afterwards, those with a face that is said to be made neutral by a partly filled plane, or with a warning of a field, did no better than predicting no change, and those with a gap of over 6 eV were about 1.2 eV off. The work and the dipole are unchecked. About a fifth of the library was added after this comparison: most of its magnets, ordered alloys and semimetals, every crystal of over 24 atoms, and those with Pr, Nd or a noble gas.", "properties": {"valence offset": {"bar": "missed, with a mean error in a change of 0.92 eV, against a bar of 0.35 and 1.76 for predicting no change", "least_change_taken_as_resolved": "0.95 eV"}, "conduction offset": {"bar": "missed, with a mean error in a change of 0.70 eV, against a bar of 0.35 and 1.42 for predicting no change", "least_change_taken_as_resolved": "0.95 eV"}}}, "warnings": ["The 4f electrons of Pr are held in the core, as for a trivalent atom, by pslibrary's PAW files with an added f projector that was set by agreement with VASP.", "In real PrN, 4f levels can lie inside this gap, which may then be narrower, and neither code has them.", "Nothing tests how far the two crystals would react in time, or whether this interface could be grown. Other faces, endings or oxygen contents can give very different values."], "caution": "Some of these results are doubtful; see the notes after them.", "substrate": {"formula": "PrN", "space_group": "Fm-3m", "lattice_lengths_A": [5.202, 5.202, 5.202], "face": "(100)", "cells_in_the_ending": 1, "outer_planes_before_relaxing": "PrN, PrN at 2.6 Å", "on_the_relaxed_bare_face": "each element's outermost atom lies at a depth of 0.0 Å for Pr and 0.1 Å for N", "hse06_gap_eV": 0.42, "r2scan_rvv10_gap_without_spin_orbit_coupling_eV": 0.06, "spin_orbit_coupling_included": true, "bare_ionisation_energy_eV": 3.54, "bare_electron_affinity_eV": 3.12}, "film": {"formula": "MgF2", "space_group": "P4_2/mnm", "lattice_lengths_A": [4.586, 4.586, 3.027], "face": "(100)", "cells_in_the_ending": 1, "outer_planes_before_relaxing": "F, Mg at 0.9 Å, F at 1.8 Å, F at 2.3 Å", "on_the_relaxed_bare_face": "each element's outermost atom lies at a depth of 0.0 Å for F and 0.9 Å for Mg", "note": "The lattice lengths are the unstrained crystal's, and the bare levels the strained film's.", "hse06_gap_eV": 9.63, "r2scan_rvv10_gap_without_spin_orbit_coupling_eV": 8.14, "spin_orbit_coupling_included": false, "bare_ionisation_energy_eV": 11.4, "bare_electron_affinity_eV": 1.77}, "fit": "6 cells of MgF₂(100) on 6 of PrN(100), with [01-2] along [011], in 81.2 Å² and 252 atoms; the film is strained by +2.5% and −4.9% in the plane and +1.9% along its normal", "values": {"valence_offset_eV": -7.77, "conduction_offset_eV": 1.45, "work_of_separation_J_per_m2": 0.4, "shortest_distance_across_A": 2.68, "interface_dipole_eV": 0.09, "alignment": "straddling (type I), with the lower conduction edge in PrN and the higher valence edge in PrN"}, "standard_errors": {}, "definitions": {"valence_offset_eV": "The film's valence edge less the substrate's.", "conduction_offset_eV": "The film's conduction edge less the substrate's.", "work_of_separation_J_per_m2": "The energy to part the interface into two relaxed slabs, with the film still strained.", "shortest_distance_across_A": "The shortest distance between an atom of the substrate and one of the film.", "interface_dipole_eV": "How far joining raises the film's levels against the substrate's, from where a common vacuum level puts them."}, "search": ["the learned potential PET-MAD, with D3's dispersion, relaxed 32 placings, and has a work of separation of 0.70 J/m² for this one", "PrN ends, before relaxing and in one cell of its face, in PrN, PrN at 2.6 Å", "MgF₂ ends, before relaxing and in one cell of its face, in F, Mg at 0.9 Å, F at 1.8 Å, F at 2.3 Å", "the potential has no spin, and was given La in place of Pr"], "other_endings": [], "bonding": "shortest distance across 2.68 Å (F–Pr, the film's atom first); contacts within 1.17 times their covalent radii and 0.7 Å of both atoms' shortest: F–Pr 6.2 per nm² at 2.68–2.92 Å, Mg–Pr 1.2 per nm² at 3.92 Å", "structure": {"cell_A": [[7.357, 0.0, 0.0], [0.0, 11.036, 0.0], [0.0, 0.0, 56.0]], "symbols": "Pr N Pr N Pr N Pr N Pr N Pr N Pr N Pr N Pr N Pr N Pr N Pr N Pr N Pr N Pr N Pr N Pr N Pr N Pr N Pr N Pr N Pr N Pr N Pr N Pr N Pr N Pr N Pr N Pr N Pr N Pr N Pr N Pr N Pr N Pr N Pr N Pr N Pr N Pr N Pr N Pr N Pr N Pr N Pr N Pr N Pr N Pr N Pr N Pr N Pr N Pr N Pr N Pr N Pr N F Mg F F Mg F F Mg F F Mg F F Mg F F Mg F F Mg F F Mg F F Mg F F Mg F F Mg F F Mg F F Mg F F Mg F F Mg F F Mg F F Mg F F Mg F F Mg F F Mg F F Mg F F Mg F F Mg F F Mg F F Mg F F Mg F F Mg F F Mg F F Mg F F Mg F F Mg F F Mg F F Mg F F Mg F F Mg F F Mg F F Mg F F Mg F F Mg F F Mg F F Mg F F Mg F F Mg F F Mg F F Mg F F Mg F F Mg F F Mg F", "substrate_atoms": 108, "positions_from_the_learned_potential_A": [[0.0, 0.0, 7.09], [1.84, 1.83, 7.2], [1.84, 1.84, 9.65], [7.35, 0.0, 9.56], [3.68, 3.68, 12.29], [1.84, 1.84, 12.29], [1.84, 1.84, 14.89], [-0.0, 3.68, 14.89], [0.0, 0.0, 17.49], [1.84, 1.84, 17.49], [1.84, 1.84, 20.09], [3.68, -0.0, 20.09], [0.0, 0.0, 22.69], [1.84, 1.84, 22.69], [1.84, 1.83, 25.34], [7.35, 0.0, 25.4], [7.34, 11.02, 27.9], [1.88, 1.79, 27.79], [0.0, 3.68, 7.09], [1.84, 5.51, 7.2], [1.84, 5.52, 9.65], [7.35, 3.68, 9.56], [3.68, 7.36, 12.29], [1.84, 5.52, 12.29], [1.84, 5.52, 14.89], [-0.0, 7.36, 14.89], [-0.0, 3.68, 17.49], [1.84, 5.52, 17.49], [1.84, 5.52, 20.09], [3.68, 3.68, 20.09], [-0.0, 3.68, 22.69], [1.84, 5.52, 22.69], [1.82, 5.51, 25.34], [0.03, 3.67, 25.36], [0.02, 3.67, 27.95], [1.76, 5.61, 27.77], [0.0, 7.36, 7.09], [1.84, 9.19, 7.2], [1.84, 9.2, 9.65], [7.35, 7.36, 9.56], [3.68, 11.04, 12.29], [1.84, 9.2, 12.29], [1.84, 9.2, 14.89], [-0.0, 11.04, 14.89], [-0.0, 7.36, 17.49], [1.84, 9.2, 17.49], [1.84, 9.2, 20.09], [3.68, 7.36, 20.09], [-0.0, 7.36, 22.69], [1.84, 9.2, 22.69], [1.83, 9.19, 25.33], [7.35, 7.37, 25.36], [7.35, 7.36, 27.97], [1.88, 9.23, 27.73], [3.68, 0.0, 7.09], [5.51, 1.83, 7.2], [5.52, 1.84, 9.65], [3.68, 0.0, 9.56], [7.36, 3.68, 12.29], [5.52, 1.84, 12.29], [5.52, 1.84, 14.89], [3.68, 3.68, 14.89], [3.68, -0.0, 17.49], [5.52, 1.84, 17.49], [5.52, 1.84, 20.09], [7.36, -0.0, 20.09], [3.68, -0.0, 22.69], [5.52, 1.84, 22.69], [5.52, 1.83, 25.32], [3.68, 11.03, 25.35], [3.65, 11.02, 27.95], [5.51, 1.95, 27.72], [3.68, 3.68, 7.09], [5.51, 5.51, 7.2], [5.52, 5.52, 9.65], [3.68, 3.68, 9.56], [7.36, 7.36, 12.29], [5.52, 5.52, 12.29], [5.52, 5.52, 14.89], [3.68, 7.36, 14.89], [3.68, 3.68, 17.49], [5.52, 5.52, 17.49], [5.52, 5.52, 20.09], [7.36, 3.68, 20.09], [3.68, 3.68, 22.69], [5.52, 5.52, 22.69], [5.54, 5.51, 25.32], [3.67, 3.69, 25.35], [3.73, 3.67, 27.87], [5.54, 5.46, 27.73], [3.68, 7.36, 7.09], [5.51, 9.19, 7.2], [5.52, 9.2, 9.65], [3.68, 7.36, 9.56], [7.36, 11.04, 12.29], [5.52, 9.2, 12.29], [5.52, 9.2, 14.89], [3.68, 11.04, 14.89], [3.68, 7.36, 17.49], [5.52, 9.2, 17.49], [5.52, 9.2, 20.09], [7.36, 7.36, 20.09], [3.68, 7.36, 22.69], [5.52, 9.2, 22.69], [5.51, 9.2, 25.34], [3.69, 7.35, 25.41], [3.68, 7.34, 27.87], [5.54, 9.21, 27.77], [0.97, 0.1, 48.91], [2.58, 0.5, 47.97], [1.98, 9.74, 47.15], [1.95, 1.51, 46.43], [0.16, 1.38, 45.59], [3.29, 10.42, 44.73], [0.84, 0.3, 44.1], [2.61, 0.46, 43.23], [1.92, 9.83, 42.36], [1.92, 1.55, 41.77], [0.16, 1.38, 40.9], [3.31, 10.41, 40.02], [0.86, 0.29, 39.43], [2.61, 0.46, 38.56], [1.92, 9.83, 37.69], [1.92, 1.55, 37.1], [0.16, 1.38, 36.22], [3.32, 10.4, 35.29], [0.87, 0.34, 34.7], [2.64, 0.47, 33.85], [1.93, 9.82, 32.97], [1.98, 1.46, 32.21], [0.12, 1.41, 31.53], [3.44, 10.28, 30.53], [0.97, 5.62, 48.91], [2.58, 6.02, 47.97], [1.98, 4.22, 47.15], [1.95, 7.03, 46.43], [0.16, 6.9, 45.59], [3.29, 4.91, 44.73], [0.84, 5.82, 44.1], [2.61, 5.98, 43.23], [1.92, 4.31, 42.36], [1.92, 7.07, 41.77], [0.16, 6.9, 40.9], [3.31, 4.89, 40.02], [0.86, 5.81, 39.43], [2.61, 5.98, 38.56], [1.92, 4.31, 37.69], [1.92, 7.07, 37.1], [0.16, 6.9, 36.22], [3.31, 4.89, 35.31], [0.84, 5.86, 34.67], [2.63, 5.99, 33.88], [1.93, 4.32, 32.96], [2.0, 7.01, 32.29], [0.14, 6.89, 31.61], [3.49, 4.56, 30.41], [3.42, 1.94, 48.91], [5.03, 2.34, 47.97], [4.43, 0.54, 47.15], [4.41, 3.35, 46.43], [2.62, 3.22, 45.59], [5.74, 1.23, 44.73], [3.3, 2.14, 44.1], [5.07, 2.3, 43.23], [4.37, 0.63, 42.36], [4.37, 3.39, 41.77], [2.61, 3.22, 40.9], [5.76, 1.21, 40.02], [3.31, 2.13, 39.43], [5.07, 2.3, 38.56], [4.37, 0.63, 37.69], [4.37, 3.39, 37.1], [2.61, 3.22, 36.22], [5.76, 1.21, 35.3], [3.28, 2.16, 34.66], [5.06, 2.31, 33.87], [4.4, 0.63, 32.91], [4.41, 3.32, 32.29], [2.53, 3.25, 31.5], [6.16, 0.63, 30.34], [3.42, 7.46, 48.91], [5.03, 7.86, 47.97], [4.43, 6.06, 47.15], [4.41, 8.87, 46.43], [2.62, 8.74, 45.59], [5.74, 6.74, 44.73], [3.3, 7.66, 44.1], [5.07, 7.82, 43.23], [4.37, 6.15, 42.36], [4.37, 8.91, 41.77], [2.61, 8.74, 40.9], [5.76, 6.73, 40.02], [3.31, 7.65, 39.43], [5.07, 7.82, 38.56], [4.37, 6.15, 37.69], [4.37, 8.91, 37.1], [2.61, 8.74, 36.22], [5.76, 6.72, 35.31], [3.29, 7.68, 34.69], [5.06, 7.83, 33.88], [4.39, 6.13, 32.96], [4.4, 8.79, 32.25], [2.52, 8.81, 31.46], [5.91, 6.6, 30.55], [5.87, 3.78, 48.91], [0.12, 4.18, 47.97], [6.88, 2.38, 47.15], [6.86, 5.19, 46.43], [5.07, 5.06, 45.59], [0.84, 3.07, 44.73], [5.75, 3.98, 44.1], [0.16, 4.14, 43.23], [6.82, 2.47, 42.36], [6.82, 5.23, 41.77], [5.07, 5.06, 40.9], [0.86, 3.05, 40.02], [5.76, 3.97, 39.43], [0.16, 4.14, 38.56], [6.82, 2.47, 37.69], [6.82, 5.23, 37.1], [5.07, 5.06, 36.22], [0.86, 3.06, 35.32], [5.74, 4.0, 34.69], [0.16, 4.15, 33.89], [6.83, 2.45, 32.99], [6.86, 5.13, 32.3], [5.04, 5.1, 31.46], [0.8, 3.0, 30.59], [5.87, 9.3, 48.91], [0.12, 9.7, 47.97], [6.88, 7.9, 47.15], [6.86, 10.7, 46.43], [5.07, 10.58, 45.59], [0.84, 8.58, 44.73], [5.75, 9.5, 44.1], [0.16, 9.66, 43.23], [6.82, 7.99, 42.36], [6.82, 10.74, 41.77], [5.07, 10.58, 40.9], [0.86, 8.57, 40.02], [5.76, 9.49, 39.43], [0.16, 9.66, 38.56], [6.82, 7.99, 37.69], [6.82, 10.74, 37.1], [5.07, 10.58, 36.22], [0.86, 8.57, 35.33], [5.73, 9.51, 34.7], [0.17, 9.68, 33.93], [6.85, 8.0, 33.02], [6.87, 10.7, 32.41], [5.11, 10.51, 31.52], [0.89, 8.3, 30.51]], "relaxed_positions_A": [[0.0, 0.0, 7.09], [1.84, 1.83, 7.2], [1.84, 1.84, 9.65], [7.35, 0.0, 9.56], [3.68, 3.68, 12.29], [1.84, 1.84, 12.29], [1.84, 1.84, 14.89], [0.0, 3.68, 14.89], [0.0, 0.0, 17.49], [1.84, 1.84, 17.49], [1.84, 1.84, 20.09], [3.68, 0.0, 20.09], [0.0, 0.0, 22.69], [1.84, 1.84, 22.69], [1.84, 1.84, 25.31], [7.35, 0.0, 25.38], [7.32, 11.04, 27.85], [1.85, 1.81, 27.78], [0.0, 3.68, 7.09], [1.84, 5.51, 7.2], [1.84, 5.52, 9.65], [7.35, 3.68, 9.56], [3.68, 7.36, 12.29], [1.84, 5.52, 12.29], [1.84, 5.52, 14.89], [0.0, 7.36, 14.89], [0.0, 3.68, 17.49], [1.84, 5.52, 17.49], [1.84, 5.52, 20.09], [3.68, 3.68, 20.09], [0.0, 3.68, 22.69], [1.84, 5.52, 22.69], [1.83, 5.51, 25.32], [0.02, 3.68, 25.35], [0.01, 3.69, 27.88], [1.76, 5.6, 27.75], [0.0, 7.36, 7.09], [1.84, 9.19, 7.2], [1.84, 9.2, 9.65], [7.35, 7.36, 9.56], [3.68, 11.04, 12.29], [1.84, 9.2, 12.29], [1.84, 9.2, 14.89], [0.0, 11.04, 14.89], [0.0, 7.36, 17.49], [1.84, 9.2, 17.49], [1.84, 9.2, 20.09], [3.68, 7.36, 20.09], [0.0, 7.36, 22.69], [1.84, 9.2, 22.69], [1.83, 9.21, 25.31], [7.34, 7.37, 25.36], [7.36, 7.38, 27.89], [1.88, 9.2, 27.74], [3.68, 0.0, 7.09], [5.51, 1.83, 7.2], [5.52, 1.84, 9.65], [3.68, 0.0, 9.56], [7.36, 3.68, 12.29], [5.52, 1.84, 12.29], [5.52, 1.84, 14.89], [3.68, 3.68, 14.89], [3.68, 0.0, 17.49], [5.52, 1.84, 17.49], [5.52, 1.84, 20.09], [7.36, 0.0, 20.09], [3.68, 0.0, 22.69], [5.52, 1.84, 22.69], [5.52, 1.84, 25.3], [3.67, 11.04, 25.33], [3.65, 11.04, 27.88], [5.48, 1.92, 27.7], [3.68, 3.68, 7.09], [5.51, 5.51, 7.2], [5.52, 5.52, 9.65], [3.68, 3.68, 9.56], [7.36, 7.36, 12.29], [5.52, 5.52, 12.29], [5.52, 5.52, 14.89], [3.68, 7.36, 14.89], [3.68, 3.68, 17.49], [5.52, 5.52, 17.49], [5.52, 5.52, 20.09], [7.36, 3.68, 20.09], [3.68, 3.68, 22.69], [5.52, 5.52, 22.69], [5.53, 5.52, 25.31], [3.67, 3.69, 25.33], [3.72, 3.68, 27.82], [5.52, 5.45, 27.75], [3.68, 7.36, 7.09], [5.51, 9.19, 7.2], [5.52, 9.2, 9.65], [3.68, 7.36, 9.56], [7.36, 11.04, 12.29], [5.52, 9.2, 12.29], [5.52, 9.2, 14.89], [3.68, 11.04, 14.89], [3.68, 7.36, 17.49], [5.52, 9.2, 17.49], [5.52, 9.2, 20.09], [7.36, 7.36, 20.09], [3.68, 7.36, 22.69], [5.52, 9.2, 22.69], [5.52, 9.2, 25.32], [3.69, 7.36, 25.39], [3.68, 7.35, 27.81], [5.51, 9.23, 27.77], [0.99, 0.07, 48.76], [2.6, 0.47, 47.82], [2.0, 9.71, 47.0], [1.97, 1.47, 46.28], [0.18, 1.34, 45.44], [3.31, 10.39, 44.58], [0.86, 0.27, 43.95], [2.63, 0.43, 43.09], [1.94, 9.79, 42.21], [1.94, 1.51, 41.62], [0.18, 1.35, 40.75], [3.33, 10.37, 39.87], [0.88, 0.26, 39.28], [2.63, 0.43, 38.41], [1.94, 9.79, 37.54], [1.94, 1.51, 36.95], [0.18, 1.35, 36.07], [3.32, 10.38, 35.19], [0.9, 0.28, 34.59], [2.66, 0.41, 33.69], [1.96, 9.76, 32.86], [2.0, 1.45, 32.13], [0.17, 1.38, 31.4], [3.43, 10.37, 30.47], [0.99, 5.59, 48.76], [2.6, 5.99, 47.82], [2.0, 4.19, 47.0], [1.97, 6.99, 46.28], [0.18, 6.86, 45.44], [3.31, 4.87, 44.58], [0.86, 5.79, 43.95], [2.63, 5.94, 43.09], [1.94, 4.27, 42.21], [1.94, 7.03, 41.62], [0.18, 6.86, 40.75], [3.33, 4.86, 39.87], [0.88, 5.78, 39.28], [2.63, 5.94, 38.41], [1.94, 4.27, 37.54], [1.94, 7.03, 36.95], [0.18, 6.86, 36.07], [3.31, 4.87, 35.21], [0.86, 5.81, 34.55], [2.65, 5.94, 33.7], [1.96, 4.25, 32.87], [2.02, 6.98, 32.14], [0.16, 6.88, 31.48], [3.44, 4.59, 30.33], [3.44, 1.91, 48.76], [5.05, 2.31, 47.82], [4.45, 0.51, 47.0], [4.43, 3.31, 46.28], [2.63, 3.18, 45.44], [5.76, 1.19, 44.58], [3.31, 2.11, 43.95], [5.08, 2.26, 43.09], [4.39, 0.6, 42.21], [4.39, 3.35, 41.62], [2.63, 3.18, 40.75], [5.78, 1.18, 39.87], [3.33, 2.1, 39.28], [5.08, 2.26, 38.41], [4.39, 0.6, 37.54], [4.39, 3.35, 36.95], [2.63, 3.18, 36.07], [5.77, 1.19, 35.2], [3.31, 2.1, 34.56], [5.07, 2.27, 33.7], [4.44, 0.56, 32.81], [4.44, 3.28, 32.13], [2.55, 3.22, 31.34], [6.2, 0.63, 30.25], [3.44, 7.42, 48.76], [5.05, 7.83, 47.82], [4.45, 6.03, 47.0], [4.43, 8.83, 46.28], [2.63, 8.7, 45.44], [5.76, 6.71, 44.58], [3.31, 7.63, 43.95], [5.08, 7.78, 43.09], [4.39, 6.11, 42.21], [4.39, 8.87, 41.62], [2.63, 8.7, 40.75], [5.78, 6.69, 39.87], [3.33, 7.62, 39.28], [5.08, 7.78, 38.41], [4.39, 6.11, 37.54], [4.39, 8.87, 36.95], [2.63, 8.7, 36.07], [5.76, 6.7, 35.21], [3.3, 7.62, 34.57], [5.06, 7.77, 33.7], [4.42, 6.05, 32.84], [4.4, 8.77, 32.12], [2.52, 8.83, 31.25], [5.86, 6.73, 30.54], [5.89, 3.75, 48.76], [0.14, 4.15, 47.82], [6.9, 2.35, 47.0], [6.88, 5.15, 46.28], [5.09, 5.02, 45.44], [0.86, 3.03, 44.58], [5.77, 3.95, 43.95], [0.18, 4.1, 43.09], [6.84, 2.43, 42.21], [6.84, 5.19, 41.62], [5.09, 5.02, 40.75], [0.88, 3.02, 39.87], [5.78, 3.94, 39.28], [0.18, 4.1, 38.41], [6.84, 2.43, 37.54], [6.84, 5.19, 36.95], [5.09, 5.02, 36.07], [0.86, 3.04, 35.21], [5.76, 3.95, 34.57], [0.17, 4.1, 33.71], [6.86, 2.39, 32.9], [6.88, 5.11, 32.15], [5.07, 5.1, 31.23], [0.77, 3.03, 30.57], [5.89, 9.26, 48.76], [0.14, 9.67, 47.82], [6.9, 7.87, 47.0], [6.88, 10.67, 46.28], [5.09, 10.54, 45.44], [0.86, 8.55, 44.58], [5.77, 9.47, 43.95], [0.18, 9.62, 43.09], [6.84, 7.95, 42.21], [6.84, 10.71, 41.62], [5.09, 10.54, 40.75], [0.88, 8.53, 39.87], [5.78, 9.45, 39.28], [0.18, 9.62, 38.41], [6.84, 7.95, 37.54], [6.84, 10.71, 36.95], [5.09, 10.54, 36.07], [0.87, 8.55, 35.24], [5.75, 9.46, 34.59], [0.19, 9.63, 33.78], [6.88, 7.92, 32.96], [6.9, 10.67, 32.31], [5.15, 10.45, 31.35], [0.79, 8.41, 30.51]], "largest_force_eV_per_A": 0.068}, "notes_on_the_results": {"warnings": ["r²SCAN all but closes PrN's gap, so its edges are less sure."]}, "run_times": ["structure search with the learned potential PET-MAD and D3 (252 atoms): 563 s on 16 vCPUs (AMD EPYC).", "r²SCAN+rVV10 potentials and edges of a bulk crystal in our DFT code, 2 runs (2 to 6 atoms): 3 to 4 s each on 16 vCPUs (AMD EPYC).", "HSE06 band edges of a bulk crystal in our DFT code (2 atoms): 28 s on 16 vCPUs (AMD EPYC).", "HSE06 band edges of a bulk crystal in our DFT code (6 atoms): 5 s on 16 vCPUs (Intel Xeon).", "r²SCAN+rVV10 relaxation of a slab in our DFT code, 3 runs (108 to 252 atoms): 75 to 1,191 s each on 16 vCPUs (AMD EPYC, Intel Xeon).", "r²SCAN+rVV10 single point of a slab in our DFT code, 3 runs (108 to 252 atoms): 73 to 469 s each on 16 vCPUs (AMD EPYC, Intel Xeon)."]}